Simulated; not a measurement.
{"formula": "CaAlSiN3", "space_group": "P2_1", "property": "surface energy and band edges", "of": {"face": "(0 0 1)", "terminations": ["AlSi, with N at 0.33 Å beneath it as cut", "Ca2N2, with AlSi at 1.72 Å beneath it as cut"]}, "method": {"name": "r²SCAN on a slab", "program": "dft"}, "notes": ["The cut breaks 7.0 Ca–N (2.41 to 2.42 Å), 3.5 Al–N (1.87 Å) and 3.5 Si–N (1.73 Å) bonds per nm², for the two new faces together.", "The slab's two sides differ, so its energy and stress are their means, and any pair of numbers is in the order of the terminations.", "The slab is bare and stoichiometric. A learned potential (PET-OMat) chose its cut.", "The remaining notes are on the crystal's structure and ground state.", "The gap in r²SCAN is typically 20 to 30% too narrow, by our tests."], "caution": "Some of these results are doubtful; see the notes after them.", "values": {"mean_surface_energy_J_per_m2": null, "ionisation_energy_eV": null, "electron_affinity_eV": null}, "structure": {"cell": {"a": 5.648, "b": 5.043, "c": 5.662, "beta": 119.6}, "sites": [["Ca", "2a", 0.1905, 0, 0.0059], ["Al", "2a", 0.1683, 0.4686, 0.6528], ["Si", "2a", 0.4833, 0.9722, 0.6499], ["N", "2a", 0.1739, 0.1059, 0.5836], ["N", "2a", 0.2604, 0.5061, 0.0166], ["N", "2a", 0.4213, 0.6305, 0.5672]], "relaxed_in": "r²SCAN", "starting_structure": "a guess, made by putting other elements into another crystal's structure, and relaxing or resizing it with learned potentials", "slab": {"atoms": 60, "thickness_A": 24.6, "surface_cell": {"a": 5.04, "b": 5.65, "gamma": 90.0}}}, "ground_state": {"method": "r²SCAN", "program": "dft", "energy_above_hull_meV_per_atom": 0, "magnetic_order": "none"}, "notes_on_the_results": {"notes": ["As cut, the slab has an electric field inside, from a polar cut or from charge that passes between its sides, and it wasn't relaxed. Another termination of this face needn't have one. Such a field tilts a slab's levels, and makes its energy depend on its thickness. So its figures are unreliable, and none is given as a value."], "on_the_method": {"known_error": "None applies, since it gives no value."}}, "run_times": {"this_property": ["The learned potential PET-OMat, first guess at the structure, which DFT may not use (12 atoms): 10 s on 4 vCPUs (AMD EPYC).", "The learned potential PET-OMat, screening and relaxations of candidate slabs, 3 runs (at most 128 atoms): from 89 s (1 face) to 8.8 min (12 faces) on 16 vCPUs (AMD EPYC), summing to 12 min.", "r²SCAN relaxation in a fixed cell, 6 runs (12 k-points, cell with vacuum): from 13 s (36 atoms, 5 steps) to 27 s (60 atoms, 6 steps) on 16 vCPUs (AMD EPYC), summing to 1.9 min.", "r²SCAN single point, 9 runs: from 8 s (12 atoms, 80 k-points) to 33 s (36 atoms, 16 k-points, cell with vacuum) on 4 vCPUs (AMD EPYC), summing to 2.9 min.", "r²SCAN single point, 6 runs: from 15 s (60 atoms, 16 k-points, cell with vacuum) to 2.4 min (60 atoms, 110 k-points, cell with vacuum) on 16 vCPUs, summing to 4.3 min.", "r²SCAN single point with band energies, 3 runs (60 atoms, 16 k-points, bands at 28 k-points, cell with vacuum): 44 to 53 s each on 16 vCPUs (AMD EPYC), summing to 2.5 min.", "r²SCAN single point with band energies, 2 runs (12 atoms, bands at 1 k-point): 7 s (36 k-points) and 7 s (56 k-points) on 4 vCPUs (AMD EPYC).", "HSE06 single point with band energies (12 atoms, 36 k-points, bands at 2 k-points): 12 s on 16 vCPUs (AMD EPYC).", "HSE06 single point, 3 runs (36 atoms, 9 k-points, cell with vacuum): 25 to 37 s each on 16 vCPUs, summing to 91 s.", "Together these used 6.2 vCPU-hours.", "These runs were for 4 cuts of its faces together."]}}